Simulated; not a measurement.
{"material": "Im-3m Nb(110) on I-42m Cu₂ZnSiTe₄(001)", "family": "metals on semiconductors and insulators", "design": {"substrate": "Cu2ZnSiTe4", "film": "Nb", "fit": 1}, "method": "One abrupt interface between two stoichiometric slabs in vacuum, at 0 K, with the film strained to the substrate. Indices are on the axes of each space group's standard setting. Each crystal was relaxed beforehand in r²SCAN+rVV10 in VASP. The learned potential PET-MAD ranked its faces and endings, and with D3 chose the arrangement, and but for magnetic metals and some other magnets set the film's thinning and inner displacements and each slab's far face, which DFT holds as they are. r²SCAN+rVV10 in our DFT code (PAW, 480 eV, dipole correction) relaxed up to 6 Å on each side of the interface, and the same atoms of each slab alone, for up to three pairs of endings. The values are those of the pair with the highest work of separation less the cost of its two cuts, which is the potential's less what the bare slabs gain in DFT. Band edges are those of the unstrained bulk crystals in HSE06, plus any spin–orbit shift from r²SCAN in VASP, lined up by the atoms' potentials in each slab's middle, and followed to the interface along any field there.", "check_against_measurements": {"summary": "The barriers were compared with published measurements on 249 pairs, whatever face was measured and with a pair's two barriers related by its measured gap, and were 0.45 eV off for electrons and 0.53 for holes (root mean square), with the largest misses on wide gaps. Their differences between two substrates under one metal beat predicting none, though for electrons only narrowly without the gaps of over 5 eV, but those between two metals on one substrate didn't: they were 0.44 eV off against 0.38, though 70% of those measured at 0.2 eV or more had the right sign. The works were compared with those of 62 pairs, mostly from liquid drops on ceramics or glass and then raised by 28% (the median by which the solid metals' calculated surface energies exceed their liquids' measured surface tensions), and were 0.76 J/m² too high on average, most of all on nitrides, SiC and diamond, and their differences were worse than predicting none (1.04 against 0.54 J/m²). The dipole is unchecked. Where two metals' barriers were calculated to differ by 0.65 eV or more, the measured difference was typically a third of that, so a ranking of metals is the calculation's, and may not hold in real contacts. The 25 electron barriers that were calculated at 0.6 eV or less, with 1.5 eV or more for holes, were 0.5 eV too low on average. About a fifth of the library was added after this comparison: most of its magnets, ordered alloys and semimetals, every crystal of over 24 atoms, and those with Pr, Nd or a noble gas. Eleven electron barriers with those metals, seven of them Cr's, were then 0.77 eV off, or 0.43 without Cr on BN, which was 2.2 eV too low. Three more were stopped unfinished.", "properties": {"electron barrier": {"bar": "missed, with an error in a change of substrate of 0.63 eV, against a bar of 0.40 and 1.31 for predicting no change", "least_change_taken_as_resolved": "0.65 eV"}, "hole barrier": {"bar": "missed, with an error in a change of substrate of 0.80 eV, against a bar of 0.40 and 1.71 for predicting no change", "least_change_taken_as_resolved": "0.8 eV"}}, "failed": {"a barrier's change between two metals on one substrate": "an error of 0.44 eV, against a bar of 0.40 and 0.38 for predicting no change", "work of separation": "an error in a change of 1.04 J/m², against a bar of 0.45 and 0.54 for predicting no change"}}, "warnings": ["Nothing tests how far the two crystals would react in time, or whether this interface could be grown. Other faces, endings or oxygen contents can give very different values."], "caution": "Some of these results are doubtful; see the notes after them.", "substrate": {"formula": "Cu2ZnSiTe4", "space_group": "I-42m", "lattice_lengths_A": [5.952, 5.952, 11.845], "face": "(001)", "cells_in_the_ending": 1, "outer_planes_before_relaxing": "Cu, Te₂ at 1.4 Å, ZnSi at 3.0 Å (the cut goes through a plane of Cu₂, and leaves it partly filled, with Cu)", "on_the_relaxed_bare_face": "each element's outermost atom lies at a depth of 0.0 Å for Cu, 0.2 Å for Te, 1.7 Å for Zn and 1.8 Å for Si", "hse06_gap_eV": 0.88, "r2scan_rvv10_gap_without_spin_orbit_coupling_eV": 0.5, "spin_orbit_coupling_included": true, "bare_ionisation_energy_eV": 4.72, "bare_electron_affinity_eV": 3.84}, "film": {"formula": "Nb", "space_group": "Im-3m", "lattice_lengths_A": [3.294, 3.294, 3.294], "face": "(110)", "cells_in_the_ending": 1, "outer_planes_before_relaxing": "Nb, Nb at 2.3 Å", "note": "The lattice lengths are the unstrained crystal's, and the bare levels the strained film's.", "bare_work_function_eV": 4.66}, "fit": "9 cells of Nb(110) on 2 of Cu₂ZnSiTe₄(001), with [1-1-1] along [110], in 70.9 Å² and 109 atoms; the film is strained by +4.3% and −1.7% in the plane and −1.9% along its normal", "values": {"electron_barrier_eV": 0.56, "hole_barrier_eV": 0.31, "work_of_separation_J_per_m2": 2.21, "shortest_distance_across_A": 2.61, "interface_dipole_eV": 0.26}, "standard_errors": {}, "definitions": {"electron_barrier_eV": "The substrate's conduction edge less the Fermi level.", "hole_barrier_eV": "The Fermi level less the substrate's valence edge.", "work_of_separation_J_per_m2": "The energy to part the interface into two relaxed slabs, with the film still strained.", "shortest_distance_across_A": "The shortest distance between an atom of the substrate and one of the film.", "interface_dipole_eV": "How far joining raises the film's levels against the substrate's, from where a common vacuum level puts them."}, "search": ["the learned potential PET-MAD, with D3's dispersion, relaxed 32 placings, and has a work of separation of 2.23 J/m² for this one", "Cu₂ZnSiTe₄ ends, before relaxing and in one cell of its face, in Cu, Te₂ at 1.4 Å, ZnSi at 3.0 Å (the cut goes through a plane of Cu₂, and leaves it partly filled, with Cu)"], "other_endings": [], "bonding": "shortest distance across 2.61 Å (Nb–Cu, the film's atom first); contacts within 1.17 times their covalent radii and 0.7 Å of both atoms' shortest: Nb–Cu 11.3 per nm² at 2.61–3.31 Å, Nb–Te 21.2 per nm² at 2.75–3.45 Å", "structure": {"cell_A": [[5.952, 5.952, 0.0], [-5.952, 5.952, 0.0], [0.0, 0.0, 46.08]], "symbols": "Cu Te Te Zn Si Te Te Cu Cu Te Te Zn Si Te Te Cu Cu Te Te Zn Si Te Te Cu Cu Te Te Zn Si Te Te Cu Cu Te Te Zn Si Te Te Cu Cu Te Te Zn Si Te Te Cu Cu Te Te Zn Si Te Te Cu Cu Te Te Zn Si Te Te Cu Nb Nb Nb Nb Nb Nb Nb Nb Nb Nb Nb Nb Nb Nb Nb Nb Nb Nb Nb Nb Nb Nb Nb Nb Nb Nb Nb Nb Nb Nb Nb Nb Nb Nb Nb Nb Nb Nb Nb Nb Nb Nb Nb Nb Nb", "substrate_atoms": 64, "positions_from_the_learned_potential_A": [[2.96, 5.99, 6.75], [1.22, 4.36, 6.89], [-1.2, 7.56, 6.89], [-2.98, 8.92, 8.39], [5.95, 5.95, 8.46], [4.49, 4.51, 9.99], [-4.49, 7.39, 9.99], [-0.0, 8.93, 11.42], [2.98, 5.95, 11.42], [-1.54, 7.49, 12.84], [1.54, 4.42, 12.84], [5.95, 5.95, 14.38], [2.98, 2.98, 14.38], [1.54, 1.54, 15.92], [4.42, 4.42, 15.92], [2.98, 5.95, 17.34], [-0.0, 8.93, 17.34], [1.44, 4.51, 18.77], [-1.44, 7.39, 18.77], [2.98, 2.98, 20.3], [5.95, 5.95, 20.3], [4.51, 4.51, 21.84], [1.44, 1.44, 21.84], [-0.0, 8.93, 23.26], [2.98, 5.95, 23.26], [-1.55, 7.48, 24.83], [1.57, 4.42, 24.65], [0.62, 0.81, 25.98], [2.5, 2.63, 26.27], [-3.25, 5.62, 28.2], [3.94, 4.21, 27.99], [1.23, 1.93, 28.12], [-2.99, 5.99, 6.75], [1.22, 10.31, 6.89], [-1.2, 1.61, 6.89], [2.97, 8.92, 8.39], [-0.0, 5.95, 8.46], [-1.46, 4.51, 9.99], [1.46, 7.39, 9.99], [-0.0, 2.98, 11.42], [-2.98, 5.95, 11.42], [4.42, 7.49, 12.84], [1.54, 10.37, 12.84], [-0.0, 5.95, 14.38], [2.98, 8.93, 14.38], [1.54, 7.49, 15.92], [-1.54, 4.42, 15.92], [-2.98, 5.95, 17.34], [-0.0, 2.98, 17.34], [1.44, 10.46, 18.77], [4.51, 7.39, 18.77], [2.98, 8.93, 20.3], [-0.0, 5.95, 20.3], [-1.44, 4.51, 21.84], [1.44, 7.39, 21.84], [-0.0, 2.98, 23.26], [-2.98, 5.95, 23.26], [4.41, 7.48, 24.64], [1.44, 10.42, 24.75], [0.32, 6.19, 26.16], [-2.52, 3.45, 26.09], [2.15, 7.62, 27.71], [0.01, 4.43, 28.16], [0.61, 9.72, 28.31], [-0.88, 9.81, 39.33], [3.42, 4.19, 37.14], [-0.88, 9.81, 34.83], [3.41, 4.2, 32.54], [-0.85, 9.75, 30.48], [3.75, 6.5, 39.33], [2.1, 6.84, 37.14], [3.75, 6.5, 34.83], [2.11, 6.83, 32.43], [3.74, 6.54, 30.02], [-2.87, 7.83, 39.33], [1.44, 2.21, 37.14], [-2.86, 7.82, 34.83], [1.44, 2.21, 32.52], [-2.85, 7.8, 30.25], [1.76, 4.52, 39.33], [0.11, 4.85, 37.14], [1.77, 4.52, 34.83], [0.16, 4.85, 32.54], [1.91, 4.49, 30.19], [0.44, 7.17, 39.33], [-1.21, 7.5, 37.14], [0.45, 7.16, 34.83], [-1.2, 7.47, 32.54], [0.51, 7.14, 30.18], [-4.85, 5.84, 39.33], [5.41, 6.17, 37.14], [-4.84, 5.84, 34.83], [5.36, 6.19, 32.56], [-4.99, 5.91, 30.32], [-0.22, 2.54, 39.33], [-1.87, 2.87, 37.14], [-0.21, 2.53, 34.83], [-1.89, 2.87, 32.53], [-0.28, 2.5, 30.33], [-1.54, 5.18, 39.33], [-3.19, 5.51, 37.14], [-1.54, 5.18, 34.83], [-3.23, 5.53, 32.57], [-1.53, 5.2, 30.34], [2.42, 9.15, 39.33], [0.78, 9.48, 37.14], [2.43, 9.15, 34.83], [0.82, 9.46, 32.58], [2.38, 9.19, 30.25]], "relaxed_positions_A": [[2.96, 5.99, 6.75], [1.22, 4.36, 6.89], [-1.2, 7.56, 6.89], [-2.98, 8.92, 8.39], [5.95, 5.95, 8.46], [4.49, 4.51, 9.99], [-4.49, 7.39, 9.99], [0.0, 8.93, 11.42], [2.98, 5.95, 11.42], [-1.54, 7.49, 12.84], [1.54, 4.42, 12.84], [5.95, 5.95, 14.38], [2.98, 2.98, 14.38], [1.54, 1.54, 15.92], [4.42, 4.42, 15.92], [2.98, 5.95, 17.34], [0.0, 8.93, 17.34], [1.44, 4.51, 18.77], [-1.44, 7.39, 18.77], [2.98, 2.98, 20.3], [5.95, 5.95, 20.3], [4.51, 4.51, 21.84], [1.44, 1.44, 21.84], [0.0, 8.93, 23.26], [2.98, 5.95, 23.26], [-1.57, 7.51, 24.81], [1.57, 4.41, 24.64], [0.59, 0.75, 26.04], [2.51, 2.66, 26.33], [-3.26, 5.59, 28.19], [4.0, 4.31, 27.99], [1.22, 1.95, 28.15], [-2.99, 5.99, 6.75], [1.22, 10.31, 6.89], [-1.2, 1.61, 6.89], [2.97, 8.92, 8.39], [-0.0, 5.95, 8.46], [-1.46, 4.51, 9.99], [1.46, 7.39, 9.99], [0.0, 2.98, 11.42], [-2.98, 5.95, 11.42], [4.42, 7.49, 12.84], [1.54, 10.37, 12.84], [0.0, 5.95, 14.38], [2.98, 8.93, 14.38], [1.54, 7.49, 15.92], [-1.54, 4.42, 15.92], [-2.98, 5.95, 17.34], [0.0, 2.98, 17.34], [1.44, 10.46, 18.77], [4.51, 7.39, 18.77], [2.98, 8.93, 20.3], [0.0, 5.95, 20.3], [-1.44, 4.51, 21.84], [1.44, 7.39, 21.84], [0.0, 2.98, 23.26], [-2.98, 5.95, 23.26], [4.42, 7.48, 24.65], [1.47, 10.41, 24.74], [0.3, 6.2, 26.11], [-2.47, 3.48, 26.11], [2.21, 7.63, 27.74], [0.04, 4.51, 28.19], [0.62, 9.66, 28.32], [-0.9, 9.79, 39.3], [3.4, 4.17, 37.11], [-0.89, 9.79, 34.8], [3.39, 4.19, 32.55], [-0.85, 9.71, 30.47], [3.73, 6.49, 39.3], [2.08, 6.82, 37.11], [3.74, 6.48, 34.8], [2.09, 6.81, 32.45], [3.73, 6.54, 30.05], [-2.88, 7.81, 39.3], [1.42, 2.19, 37.11], [-2.88, 7.81, 34.8], [1.42, 2.2, 32.53], [-2.86, 7.79, 30.23], [1.74, 4.5, 39.3], [0.1, 4.83, 37.11], [1.75, 4.5, 34.8], [0.13, 4.83, 32.54], [1.89, 4.44, 30.22], [0.42, 7.15, 39.3], [-1.23, 7.48, 37.11], [0.43, 7.15, 34.8], [-1.21, 7.45, 32.54], [0.48, 7.11, 30.17], [-4.87, 5.83, 39.3], [5.39, 6.16, 37.11], [-4.86, 5.82, 34.8], [5.35, 6.16, 32.55], [-5.02, 5.89, 30.28], [-0.24, 2.52, 39.3], [-1.89, 2.85, 37.11], [-0.23, 2.52, 34.8], [-1.91, 2.84, 32.53], [-0.34, 2.5, 30.32], [-1.56, 5.16, 39.3], [-3.21, 5.49, 37.11], [-1.55, 5.16, 34.8], [-3.25, 5.51, 32.57], [-1.56, 5.21, 30.34], [2.41, 9.13, 39.3], [0.76, 9.46, 37.11], [2.41, 9.13, 34.8], [0.8, 9.45, 32.58], [2.37, 9.2, 30.24]], "largest_force_eV_per_A": 0.039}, "notes_on_the_results": {"known_limit": "Against measurements of liquid metals on crystals with a gap, this method's works of separation did worse than predicting no change. They are those of ideal, clean faces, and can be many times the measured ones, above all on diamond, SiC and nitrides. Our DFT code often warns that a k-mesh, which is shifted off Γ, lacks the crystal's symmetry. For 107 bulk crystals with that warning, the HSE06 gaps were within 0.1 eV of VASP's. Its effect on the slabs is untested. ", "warnings": ["Cu₂ZnSiTe₄'s bare levels, and so the dipole, are those of its partly filled plane, and may be far from a real surface's. So may the line-up, where the crystals hardly bond.", "The joined cell has rearranged, moving an atom of Te in Cu₂ZnSiTe₄ by 2.3 Å, and another search could end elsewhere.", "Alone, the slab of Cu₂ZnSiTe₄ has rearranged, moving an atom of Cu by 1.2 Å. Its bare levels are that slab's, and the work is measured against it."]}, "run_times": ["structure search with the learned potential PET-MAD and D3 (109 atoms): 183 s on 16 vCPUs (Intel Xeon).", "r²SCAN+rVV10 potentials and edges of a bulk crystal in our DFT code (8 atoms): 8 s on 16 vCPUs (AMD EPYC).", "HSE06 band edges of a bulk crystal in our DFT code (8 atoms): 17 s on 16 vCPUs (AMD EPYC).", "r²SCAN+rVV10 relaxation of a slab in our DFT code, 3 runs (45 to 109 atoms): 36 to 258 s each on 16 vCPUs (AMD EPYC, Intel Xeon).", "r²SCAN+rVV10 single point of a slab in our DFT code, 3 runs (45 to 109 atoms): 34 to 633 s each on 16 vCPUs (AMD EPYC)."]}